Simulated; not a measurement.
{"property": "segregation of a dopant, solute or vacancy to a planar fault", "host": "W", "host_structure": "bcc", "fault": "top of the slip by 1/2[1 1 -1] on (1 1 2)", "guest": "Be on a site of W", "series": ["Guests on sites of W at the top of the slip by 1/2[1 1 -1] on (1 1 2) in bcc W"], "definition": "A segregation energy is that of the cell with the guest at a site, less that with it at the reference, 11.1 Å from the fault's middle. A negative one means that the fault binds the guest. The crystal has slipped by 0.43 of the vector, where its energy is highest, so a negative one lowers the barrier to slip.", "method": "r²SCAN, with plane waves and PAW, in a fixed periodic cell of 102 sites, in which the faults lie 22 Å apart and the guest 9.0 Å from its images. The learned potential PET-MAD, which knows no charge, relaxed 15 starts, with the guest or its neighbours pushed off each site. r²SCAN relaxed every atom, from each ideal site, keeping each start's symmetry, with each atomic plane's centre held sideways. The plane waves faded out smoothly about a cutoff of 330 eV, with Gaussian smearing of 0.2 eV, and energies are taken to zero width. It was relaxed on 4×4×1 k-points, and its energy is on 7×7×2. The DFT code's search for lower electronic states ran on each final structure, on the coarser mesh, and included magnetic ones. PBEsol and RPBE repeated the main sites as single points on r²SCAN's structures, at 330 and 330 eV. The structures were scaled by 0.995 for PBEsol and 1.009 for RPBE, which brings the pure host to that functional's own volume. There is no spin–orbit coupling, and no vibration or temperature. Neighbours are listed out to 3.35 Å, or to 1.22 times the nearest one's distance if that is more.", "known_errors": "These segregation energies haven't been checked against measurements. Wider or longer cells, or denser k-meshes, moved the energies of ten substitutional solutes in nonmagnetic elemental metals by 0.005 eV (5%) on average, and at most by 0.02. Larger cells weren't tried in compounds. A search with three times the starts and no symmetry changed one of 13 cases drawn at random, none of them an interstitial, by over 0.01 eV. That was Ni in TiN, by 0.06, which can leave its site in several directions. A metal's expansion is an estimate, corrected by the finer mesh's stress and a guessed stiffness, and can differ by 0.05 Å from its relaxed structure's.", "doubts": ["Some of these results are doubtful; see the notes after them."], "segregation_energy_on_the_site_nearest_the_fault's_middle_eV": {"r2SCAN": -1.034, "PBEsol": -0.942, "RPBE": -0.925}, "agreement": "The methods agree on the sign. They span 0.109, or 11% of their mean size.", "sites": [{"height_ang": -0.75, "segregation_energy_eV": {"r2SCAN": -1.034, "PBEsol": -0.942, "RPBE": -0.925}, "r2SCAN": {"without_the_guest": {"neighbours_ang": "2 W at 2.713, 5 W at 2.743, 1 W at 2.869, 3 W at 3.168", "bader_charge_e": -0.03}, "neighbours_ang": "1 W at 2.530, 1 W at 2.554, 2 W at 2.586, 2 W at 2.689, 1 W at 2.745, 1 W at 2.883, 1 W at 3.057, 2 W at 3.073", "move_off_the_site_ang": 0.27, "bader_charge_e": 1.19, "segregation_on_the_coarser_mesh_eV": -1.058}}, {"height_ang": -2.04, "segregation_energy_eV": {"r2SCAN": -0.201, "PBEsol": -0.128, "RPBE": -0.137}, "r2SCAN": {"without_the_guest": {"neighbours_ang": "1 W at 2.736, 4 W at 2.743, 2 W at 2.747, 1 W at 2.869, 1 W at 3.162, 4 W at 3.169", "bader_charge_e": 0.03}, "neighbours_ang": "2 W at 2.650, 2 W at 2.718, 2 W at 2.744, 1 W at 2.815, 1 W at 2.826, 2 W at 3.072, 1 W at 3.097, 1 W at 3.178, 1 W at 3.186", "move_off_the_site_ang": 0.1, "bader_charge_e": 0.99, "segregation_on_the_coarser_mesh_eV": -0.233}}, {"height_ang": -3.34, "segregation_energy_eV": {"r2SCAN": 0.141}, "r2SCAN": {"without_the_guest": {"neighbours_ang": "1 W at 2.732, 2 W at 2.738, 5 W at 2.745, 1 W at 3.158, 2 W at 3.163, 3 W at 3.170", "bader_charge_e": 0.01}, "neighbours_ang": "1 W at 2.687, 2 W at 2.719, 1 W at 2.734, 1 W at 2.742, 3 W at 2.757, 1 W at 3.077, 2 W at 3.113, 1 W at 3.128, 2 W at 3.143", "move_off_the_site_ang": 0.04, "bader_charge_e": 1.0, "segregation_on_the_coarser_mesh_eV": 0.109}}, {"height_ang": -9.8, "segregation_energy_eV": {"r2SCAN": 0.026}, "r2SCAN": {"without_the_guest": {"neighbours_ang": "8 W at 2.744, 6 W at 3.169", "bader_charge_e": 0.0}, "neighbours_ang": "1 W at 2.731, 1 W at 2.737, 6 W at 2.743, 1 W at 3.119, 5 W at 3.127", "move_off_the_site_ang": 0.0, "bader_charge_e": 1.03, "segregation_on_the_coarser_mesh_eV": 0.012}}, {"height_ang": -11.09, "role": "the reference", "stands_at_eV": 0.0, "r2SCAN": {"without_the_guest": {"neighbours_ang": "8 W at 2.744, 6 W at 3.169", "bader_charge_e": 0.0}, "neighbours_ang": "2 W at 2.734, 6 W at 2.743, 2 W at 3.123, 4 W at 3.128", "move_off_the_site_ang": 0.0, "bader_charge_e": 1.03}}], "relaxation_volume_at_the_reference_from_the_cell's_pressure_r2SCAN_ang3": -4.5, "clean_fault_r2SCAN": {"energy_mJ_per_m2": 2019, "expansion_along_the_normal_ang": 0.19, "volume_for_each_site_ang3": 16.05}, "perfect_crystal_r2SCAN": {"space_group": "Im-3m (229)", "unstrained_cell_to_which_the_indices_refer": {"a_ang": 3.169, "b_ang": 3.169, "c_ang": 3.169, "alpha": 90.0, "beta": 90.0, "gamma": 90.0}, "bulk_modulus_at_fixed_shape_and_sites_GPa": 319}, "structures_r2SCAN": {"about": "The atoms are those nearest the guest, in Å from it, with z along the fault's normal.", "cell_ang": [[0.0, -8.963, 0.0], [8.233, 4.482, 0.0], [0.65, -2.241, 22.181]], "at_a_height_of_-0.75_ang": ["Be 0.000 0.000 0.000", "W 0.990 -0.001 -2.328", "W -2.541 0.002 0.257", "W -0.814 2.238 -1.008", "W -0.816 -2.239 -1.008", "W -0.189 2.106 1.658", "W -0.190 -2.113 1.656", "W 2.734 -0.002 0.250", "W -1.722 -0.001 -2.312", "W 0.726 -0.003 2.970", "W 1.887 2.212 -0.994", "W 1.884 -2.215 -0.995", "W -2.029 0.000 3.083", "W 2.564 2.262 1.771", "W 2.573 -2.263 1.770", "W -2.929 -2.198 1.748", "W -2.927 2.199 1.751", "W 0.083 2.246 -3.600", "W 0.082 -2.249 -3.600", "W -3.567 2.240 -1.019", "W -3.567 -2.242 -1.020", "W 3.724 -0.002 -2.315", "W 0.142 4.477 0.288", "W 3.481 -0.001 3.016", "W -0.837 -0.002 -4.901", "W -1.092 2.237 4.314", "W -1.092 -2.240 4.313", "W -2.663 2.243 -3.596", "W -2.664 -2.246 -3.596"], "at_the_reference": ["Be 0.000 0.000 0.000", "W 0.909 0.000 -2.579", "W -0.909 0.000 2.579", "W 0.908 2.244 1.288", "W -0.908 -2.244 -1.288", "W 0.910 -2.245 1.288", "W -0.910 2.245 -1.288", "W 2.745 0.000 -0.001", "W -2.745 0.000 0.001", "W 1.808 0.000 2.546", "W -1.808 0.000 -2.546", "W 1.812 -2.209 -1.272", "W -1.812 2.209 1.272", "W 1.813 2.208 -1.273", "W -1.813 -2.208 1.273", "W 3.648 -2.239 1.292", "W -3.648 2.239 -1.292", "W 3.648 2.239 1.293", "W -3.648 -2.239 -1.293", "W -0.001 -2.243 -3.870", "W 0.001 2.243 3.870", "W 0.000 2.242 -3.870", "W 0.000 -2.242 3.870", "W -3.659 0.000 2.578", "W 3.659 0.000 -2.578", "W 0.000 4.482 0.000"]}, "notes_on_the_results": {"doubts": ["The two farthest sites differ by 0.026 eV, or 3% of the largest energy near the fault, so the reference is that uncertain."]}, "run_times": ["r²SCAN relaxation of the perfect crystal, in the DFT code (1 atoms): 11 s on 8 vCPUs (AMD EPYC).", "r²SCAN single points of the perfect crystal, in the DFT code (17 atoms): 306 s on 8 vCPUs (AMD EPYC).", "r²SCAN relaxations and single points along a slip, in the DFT code, 2 runs (17 atoms): 165 to 1,400 s each on 16 vCPUs (AMD EPYC).", "a search of a guest's sites and forms on the learned potential PET-MAD (102 atoms): 30 s on 16 vCPUs (Intel Xeon).", "r²SCAN runs of the wide cell without a guest, in the DFT code, 2 runs (102 atoms): 227 to 457 s each on 16 vCPUs (AMD EPYC, Intel Xeon).", "r²SCAN relaxation and single point of a guest at one site, in the DFT code, 5 runs (102 atoms): 1,589 to 3,904 s each on 16 vCPUs (Intel Xeon, Intel Xeon 6975P-C).", "PBEsol search for the perfect crystal's volume, in the DFT code (1 atoms): 5 s on 8 vCPUs (AMD EPYC).", "PBEsol single points on r²SCAN's structures, in the DFT code, 3 runs (102 atoms): 549 to 1,200 s each on 16 vCPUs (AMD EPYC, Intel Xeon, Intel Xeon 6975P-C).", "RPBE search for the perfect crystal's volume, in the DFT code (1 atoms): 5 s on 8 vCPUs (AMD EPYC).", "RPBE single points on r²SCAN's structures, in the DFT code, 3 runs (102 atoms): 601 to 1,158 s each on 16 vCPUs (AMD EPYC, Intel Xeon, Intel Xeon 6975P-C)."]}